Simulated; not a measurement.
{"reaction": "Ta(CH3)2Cl2F + HF → Ta(CH3)Cl2F2 + CH4", "what": "Protolysis in the gas: the F of HF takes the place of CH3 on Ta, and that leaves with its H.", "about": "One reaction of two uncharged molecules in the gas. The first is a precursor for atomic layer or chemical vapour deposition, a fragment of one or the product of its earlier exchanges, and the other a co-reactant, etchant, by-product or radical that it may meet. Such reactions run where doses overlap, and are only analogues of those on a surface. The reaction was listed by rule, so the same pair may react faster in another way, and its molecules may never have been made. Each is taken as a monomer, though some, such as BH3 and many of Al's, dimerise. Formulas show which atoms are joined, and no multiple bonds.", "method": {"program": "PySCF 2.15.1, in Gaussian basis sets with density fitting. Elements beyond Kr have scalar-relativistic core potentials, and lighter ones no relativity.", "search": "The learned potential OrbMol-v2 searched each molecule's shapes, conformers and spins. It sought the path from random guesses with the bonds half made, and by drawing the free molecules together, and followed each saddle down on both sides. Isomers of one complex are taken to interconvert freely.", "structures": "The lowest few forms of each molecule and the lowest path's saddles were relaxed in ωB97X-D3(BJ), in def2-TZVP with def2-SVP on C and H. So were that path's intermediates, and the reactants' complex and the deepest one where the potential binds them by over 34 kJ/mol, in one whole spin. That functional also gave the harmonic vibrations (by finite differences), the dipoles, the Mayer bond orders and the Hirshfeld charges, whose free atoms are spherical, spin-restricted Hartree–Fock ones.", "energies": "Single points on those structures in def2-TZVPD, with no counterpoise correction. ωB97M-V is the main method, and each molecule has the spin that is lowest in it. Open shells are unrestricted, and so is a singlet saddle, pair's complex or molecule with a partly filled d shell, where ωB97X-D3(BJ) finds that lower. Those states were tested for stability only in that functional, from which the others start. The d⁰ molecules of Cr, Ru and Os were tested too, unless a doubt says otherwise, but are taken as open shells only where all four functionals prefer that by 8 kJ/mol or more, since exact exchange favours it. Other singlet molecules are restricted and untested. r²SCAN has no exact exchange, and usually puts barriers too low. Spin–orbit coupling is left out, but for the levels of free O, OH and halogen atoms, which are from separate first-order PBE0 runs in our DFT code.", "CCSD(T)": "On restricted Hartree–Fock orbitals with a frozen core, in def2-TZVPP, plus MP2's change on going to def2-QZVPP. It isn't extrapolated to a complete basis. Transition metals' outer s and p shells, and the d shells of Ga to Br and In to I, are correlated in these valence bases with no counterpoise correction, which overbinds their saddles and complexes (by up to 26 kJ/mol, or 39%, in a few tests in MP2).", "thermal_terms": "Ideal gases at 1 bar, of rigid rotors with unscaled harmonic vibrations, each in one conformer. The entropy of modes under about 100 cm⁻¹ is damped by Grimme's formula. All the methods share these terms.", "rates": "Transition-state theory from the free reactants over each saddle, with Eckart's tunnelling. That is in series with their meeting, as hard spheres 5 Å across, and with the products' parting, by detailed balance with such a meeting (or for a single product, with its falling apart at kT/h). They're forward rates, in the limit of high pressure, with any complex in a steady state. An error of 10 kJ/mol changes one eightfold at 300 °C. The shared entropies' error can be tenfold too, and isn't in the spread."}, "known_errors": ["Against measurements on small molecules, ωB97M-V missed three of our five marks. Its reaction enthalpies are off by 7 kJ/mol on average (8%) in 27 cases with no transition metal, which passed, and by 20 (24%) in 14 with one, which missed. Its 16 rates of abstraction are off threefold on average, which passed. Its 12 other rates are off twentyfold, and their changes between like cases by 106%, which missed. The worst are its only two of transition metals: Ti(NMe2)4 with NH3 is ten million times too slow, for no known reason, and Fe(CO)4 with H2, which changes spin, 20,000 times too fast. Its 20 activation energies are off by 7 kJ/mol (42%), which missed. In that order CCSD(T), which lacks that Ti case, is off by 6%, 16%, elevenfold, eightfold and 21%. Four more cases have no calculated rate. Nearly all the rates are of silanes and germanes, and none is of Mo, W, Ru, Rh or Ir, nor of an exchange between centres, a silylation, an addition to an oxo or a transfer of O.", "In 47 random cases with a rate, most of them small, a separate search from other random starts gave one over ten times higher in 1 (2%), by 300,000 times, and over ten times lower in 2.", "DFT refines only the potential's lowest saddle for a stage, unless that fails. "], "molecules": {"Ta(CH3)2Cl2F": {"spin": "singlet", "reacting_bonds": ["Ta–C 2.13 Å, order 1.10"], "charges_e": ["Ta +0.71"], "dipole_D": 1.54, "symmetry_number": 1}, "HF": {"spin": "singlet", "reacting_bonds": ["H–F 0.93 Å, order 0.97"], "dipole_D": 1.9, "symmetry_number": 1}, "Ta(CH3)Cl2F2": {"spin": "singlet", "reacting_bonds": ["Ta–F 1.88 Å, order 1.04"], "charges_e": ["Ta +0.75"], "dipole_D": 1.57, "symmetry_number": 2}, "CH4": {"spin": "singlet", "reacting_bonds": ["H–C 1.10 Å, order 1.00"], "dipole_D": 0.0, "symmetry_number": 12}}, "reaction_enthalpy_at_298_K_kJ_mol": {"ωB97M-V": -178.4, "PW6B95-D3(BJ)": -179.3, "PBE0-D3(BJ)": -170.9, "r²SCAN-D4": -187.7, "CCSD(T)": -171.6, "range": "16.8 kJ/mol, 9% of their mean size", "signs": "agree"}, "of_which_zero_point_kJ_mol": 5.1, "reaction_entropy_at_298_K_J_mol_K": -0.8, "ωB97M-V_reaction_free_energy_at_1_bar_kJ_mol": {"100 °C": -178.0, "200 °C": -177.5, "300 °C": -176.7, "400 °C": -175.7}, "paths": [{"whole_spin": "singlet", "tries": 192, "path": "The lowest found. A lower one may exist.", "stages": [{"saddle_between": "the reactants' complex and the products' complex, by descents in DFT", "imaginary_mode_cm-1": "619i", "enthalpy_over_the_free_reactants_at_298_K_kJ_mol": {"ωB97M-V": 11.6, "PW6B95-D3(BJ)": 13.7, "PBE0-D3(BJ)": 9.9, "r²SCAN-D4": -4.8, "CCSD(T)": 16.2, "range": "21.0 kJ/mol, 187% of their mean size", "signs": "differ"}, "of_which_zero_point_kJ_mol": 1.6, "entropy_at_298_K_J_mol_K": -147.2, "parting": ["Ta–C 2.32 Å, order 0.75", "H–F 1.08 Å, order 0.57"], "forming": ["Ta–F 2.26 Å, order 0.36", "H–C 1.47 Å, order 0.31"], "charge_on_the_first_reactants_atoms_e": 0.03, "structure_Å": "Ta 0.00 0.00 0.00; C -0.46 0.97 -1.83; H -0.40 2.06 -1.74; H 0.24 0.63 -2.61; H -1.48 0.67 -2.11; C 1.52 0.01 1.75; H 1.61 0.80 2.51; H 2.49 -0.50 1.60; H 0.84 -0.75 2.19; Cl -1.58 -1.64 0.19; Cl -1.18 1.50 1.31; F 1.24 -1.20 -0.73; F 1.63 1.54 -0.26; H 1.73 0.99 0.67"}]}], "rates": {"°C": [100, 200, 300, 400], "log10_rate_constant_cm3_per_molecule_and_s": {"ωB97M-V": [-15.6, -15.2, -14.8, -14.6], "PW6B95-D3(BJ)": [-15.9, -15.4, -15.0, -14.7], "PBE0-D3(BJ)": [-15.4, -15.0, -14.7, -14.4], "r²SCAN-D4": [-13.5, -13.5, -13.4, -13.4], "CCSD(T)": [-16.3, -15.7, -15.2, -14.9], "range": [2.8, 2.2, 1.8, 1.5]}, "ωB97M-V_log10_chance_per_collision": [-6.3, -5.9, -5.6, -5.4], "ωB97M-V_limited_at_300_°C_by": "a saddle", "ωB97M-V_tunnelling_factor_at_the_highest_saddle": [1.3, 1.2, 1.1, 1.1]}, "run_times": ["search over shapes, conformers and spins, with the learned potential OrbMol-v2, 4 runs (2 to 12 atoms): 9 to 33 s each on 4 vCPUs (AMD EPYC, Intel Xeon).", "ωB97X-D3(BJ) relaxations and vibrations, and single points in four functionals, in PySCF, 2 runs (9 to 12 atoms): 474 to 507 s each on 8 vCPUs (AMD EPYC, Intel Xeon).", "ωB97X-D3(BJ) relaxations and vibrations, and single points in four functionals, in PySCF, 2 runs (2 to 5 atoms): 10 to 15 s each on 4 vCPUs (AMD EPYC).", "search for a reaction's path, with the learned potential OrbMol-v2, 2 runs (14 atoms): 198 to 641 s each on 16 vCPUs (AMD EPYC, Intel Xeon).", "ωB97X-D3(BJ) saddle search and vibrations, and single points in four functionals, in PySCF (14 atoms): 1,974 s on 8 vCPUs (AMD EPYC).", "CCSD(T) in a triple-zeta basis, and MP2 in that and a quadruple-zeta one, in PySCF, 3 runs (9 to 14 atoms): 460 to 4,540 s each on 16 vCPUs (AMD EPYC).", "CCSD(T) in a triple-zeta basis, and MP2 in that and a quadruple-zeta one, in PySCF, 2 runs (2 to 5 atoms): 4 to 7 s each on 4 vCPUs (AMD EPYC)."]}